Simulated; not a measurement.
{"film": "amorphous Ga₂O₃", "defect": "an oxygen vacancy", "series": "Oxygen vacancies in amorphous Ga₂O₃, from site to site", "method": "Plane-wave PAW DFT in our DFT code, at the one k-point (¼, ¼, ¼) and at the film's own fixed lattice. r²SCAN found the structures, with the middle of a smooth cutoff at 330 eV in the searches and then at 540 eV. HSE06, DD-PBE0 and HISS are single points at those structures, at 510 eV. DD-PBE0 has 1/ε∞ = 0.307 of exact exchange, by the film's calculated ε∞, and HISS is a double range-separated hybrid. An even number of electrons was relaxed without spin, and then tested for a lower magnetic state in r²SCAN, but in the hybrids only at saddles with a narrow gap. \"HSE06, relaxed\" is no single point, but has each structure converged again in HSE06. At each charge DFT relaxed starting structures about the site, and for a full shell that stayed there a learned potential proposed more. The lowest form at the site was taken, which needn't be the lowest in the cell. Where hops were searched, it then settled, step by step, into any lower minimum that it reaches with its electrons kept, either over less than 0.2 eV or, if that minimum is no hop away, by a way no higher than its lowest hop. Values are for the settled form unless they say otherwise. A vacancy lies at that O site of the perfect film which is left over when all O are matched to those by the least movement, so it can move while trapped electrons stay on some of the same metals. An ionised one often settles at another site, and its main level then includes that move. Annealing, which wasn't done, would let an ionised one find lower sites and the glass close up further about it, and so raise its levels. A hop moves an O or H by over 1.5 Å to another site, or changes what an H is bonded to. It keeps any trapped electrons at every minimum and saddle on its way, and in r²SCAN has a barrier back of at least 0.15 eV. Its barrier is r²SCAN's highest saddle over the start, with no zero-point energy or correction for images. Where it has several, those within 0.1 eV of that one were tested too, and some lower ones, as where its prefactor is large. Its rate adds the waiting time over any of them that lengthens the wait by a quarter or more in some method. An untested one may still be the slowest. A rate is along that one way, and counts no time in any minimum but the start. A hop's end may fall further. A single hop may be undone, so these aren't the activation energies of diffusion. Climbing-image nudged elastic bands (NEBs) ran towards the likeliest neighbouring minima. A saddle was sought at each hump, and any that converged was relaxed down both sides, until saddles, or NEBs with no hump, joined the two ends, or a few rounds had run. The lowest hops found are given, with each sort of end in turn. Rates are from harmonic transition-state theory with quantum modes and no thermal expansion, times Skodje and Truhlar's tunnelling factor for a parabolic barrier. A prefactor is one saddle's rate divided by exp(−barrier/kT), so it includes the zero-point energy, which the barrier leaves out. Every method's rate has r²SCAN's prefactor, in which any other mode within 15 cm⁻¹ of zero counts as 15. The modes are the whole cell's, at the lower cutoff. Structures and charges are r²SCAN's. In, Ga and Zn count as bonded to O within 2.65, 2.35 and 2.5 Å, and to H within 2.45, 2.2 and 2.25. A bond to O is broken or made if it passes that by 0.15 Å on both sides. Coordinates are in Å from the O, the vacant site, the H or the middle of two H.", "film's_making": "The film is modelled by 8 cubic, periodic and stoichiometric cells of 180 atoms, with no surface and no hydrogen of their own. A learned potential cooled each from a melt, at 10 K/ps from 1,900 to 700 K, at no pressure. r²SCAN relaxed the cells to zero pressure, though a cube keeps a shear stress of about 1 GPa, and aged them: it put a vacancy (neutral, and +2) or a proton at each O, or a hydride beside each metal atom, relaxed, undid that and relaxed again, and kept any form that was over 0.04 eV lower with no O–O or metal–metal bond. A wider search can still find lower ones. A sputtered or ALD film isn't made so, and its structure may differ.", "known_errors": "At 34 sites r²SCAN's search was repeated with twice the effort and another seed. Of their 50 lowest barriers, 37 stayed within 0.05 eV. The rest moved by a median of 24%, and three several-fold, mostly as the defect began in another form. At the full cutoff and with opposite finite differences, 12 hops' r²SCAN prefactors moved by 0.08 of a decade (root mean square; 20%), but the harmonic approximation itself wasn't tested. Converged again in cells eight times as large, in r²SCAN at the lower cutoff, 61 barriers moved by 0.10 eV (root mean square; 12% of their mean), and most where the defect rearranges the film widely. Nine more had saddles whose filled level lay over r²SCAN's conduction edge or within 0.3 eV of it, and at least four of those ionised. Even with their electrons kept at the defect, the nine fell by 25% on average (17% in HSE06 at those structures), and two by over 75%. At the same structures, 31 r²SCAN barriers differed in VASP by 0.05 eV (root mean square; 6%). Against the RPA at the same structures, 36 barriers of defects with H were on average 12% lower in r²SCAN, and 7 to 8% in HSE06 and DD-PBE0, while HISS's scattered by 12%. For 24 of bare vacancies, the root mean square difference was 5% in HSE06 and DD-PBE0, 10% in r²SCAN and 14% in HISS. ", "lab_check": "We found no measured barrier or rate that is known to be this defect's, so these values are unchecked. Models of films' anneals and transistors' drift that were built on like calculations have missed their tests against measurements.", "cell": {"atoms": "Ga72 O108", "side_Å": 12.8, "film's_density_g/cm³": 5.26}, "site": "cell 7, site 179 (Ga3), an O that was chosen at random, apart from its cell's others, but its defect then led to a lower form of the cell, in which it needn't be a typical one", "charges": [{"charge": "+2", "start": {"vacant_O_site_in_the_perfect_film,_which_isn't_the_chosen_one": {"its_metals_(and_how_many_O_each_has)": "Ga at 1.84 Å (4 O), Ga at 1.91 Å (5 O), Ga at 1.95 Å (5 O)", "Bader_charge_e": -1.31, "electron's_potential_energy_over_the_mean_at_O_eV": 0.11}}, "search": "24 relaxations at neighbouring places, 54 NEBs and 52 saddles", "hops": [{"hop": "the vacancy moves", "saddles_on_the_way": 2, "film's_change": {"furthest_move": "O by 1.97 Å", "move_over_0.5_Å": "10 O and 3 Ga", "bonds_broken": "7 Ga–O", "bonds_made": "7 Ga–O"}, "saddle": {"its_unstable_mode_moves_most": "O", "moving_O's_metals": "Ga at 1.84 Å (4 O), Ga at 1.84 Å (4 O), Ga at 2.10 Å (5 O)", "atoms_within_3.5_Å_of_the_moving_O_xyz": "O 0.00 0.00 0.00; Ga -0.22 1.78 -0.39; Ga 1.39 -1.07 -0.58; Ga -0.92 -1.49 1.16; O 0.81 -2.17 0.81; O -1.22 2.13 1.12; O -2.56 -0.55 1.19; Ga 0.53 1.40 2.51; O 1.41 2.53 -0.83; O 1.04 -1.62 -2.34; O 3.15 -0.53 -0.43; O -0.87 2.48 -1.94; Ga -2.88 1.25 0.93; Ga -0.78 -1.61 -2.90; O 2.23 0.90 2.44; O -1.89 -2.84 0.29; O -2.40 -0.91 -2.34", "imaginary_wavenumber_cm⁻¹": 67}, "end": {"metals_about_the_emptied_site": "Ga3"}, "end_over_the_start_eV": {"r²SCAN": 0.17, "HSE06": 0.1, "DD-PBE0": 0.08, "HISS": 0.05, "HSE06, relaxed": 0.11}, "barrier_eV": {"HSE06": 0.57, "DD-PBE0": 0.55, "HISS": 0.55, "HSE06, relaxed": 0.57}, "barrier's_range_across_methods": {"eV": 0.04, "percent_of_their_mean": 7}, "zero-point_change_eV": 0.05, "rates": {"100 °C": {"prefactor_THz": 0.046, "log10_of_the_rate_per_second": {"r²SCAN": 2.8, "HSE06": 3.0, "DD-PBE0": 3.2, "HISS": 3.3, "HSE06, relaxed": 2.9}, "range_in_decades": 0.5}, "250 °C": {"prefactor_THz": 0.059, "log10_of_the_rate_per_second": {"r²SCAN": 5.1, "HSE06": 5.3, "DD-PBE0": 5.5, "HISS": 5.5, "HSE06, relaxed": 5.2}, "range_in_decades": 0.4}, "400 °C": {"prefactor_THz": 0.067, "log10_of_the_rate_per_second": {"r²SCAN": 6.4, "HSE06": 6.6, "DD-PBE0": 6.7, "HISS": 6.7, "HSE06, relaxed": 6.5}, "range_in_decades": 0.3}}}, {"hop": "the vacancy moves", "saddles_on_the_way": 1, "at_the_highest": "a rearrangement on the way", "film's_change": {"furthest_move": "O by 2.06 Å", "move_over_0.5_Å": "7 O and 4 Ga", "bonds_broken": "8 Ga–O", "bonds_made": "7 Ga–O"}, "saddle": {"its_unstable_mode_moves_most": "O", "moving_O's_metals": "Ga at 1.80 Å (4 O), Ga at 1.86 Å (5 O)", "atoms_within_3.5_Å_of_the_moving_O_xyz": "O 0.00 0.00 0.00; Ga 0.20 -1.54 0.91; Ga 0.38 1.69 0.68; Ga -0.36 -0.44 -2.31; O -1.49 2.11 0.32; O 0.88 -1.72 -1.84; O 2.06 -1.75 0.89; Ga 2.80 -0.06 0.58; O 0.33 1.18 -2.61; O 2.12 1.30 1.61; Ga -2.85 0.95 -0.17; O 2.77 0.36 -1.21; O -0.54 -3.04 0.11; O -2.97 -0.84 0.43; O -0.90 -1.78 2.40; O 1.10 2.84 -0.66; O -1.36 0.67 2.87; O -2.14 -0.92 -2.39; Ga -2.48 -0.68 2.25; Ga 1.96 1.96 -2.05", "imaginary_wavenumber_cm⁻¹": 63}, "end": {"metals_about_the_emptied_site": "Ga4"}, "end_over_the_start_eV": {"r²SCAN": -1.31, "HSE06": -1.37, "DD-PBE0": -1.41, "HISS": -1.53, "HSE06, relaxed": -1.36}, "barrier_eV": {"r²SCAN": 0.6, "HSE06": 0.66, "DD-PBE0": 0.7, "HISS": 0.73, "HSE06, relaxed": 0.66}, "barrier's_range_across_methods": {"eV": 0.12, "percent_of_their_mean": 18}, "zero-point_change_eV": -0.04, "rates": {"100 °C": {"prefactor_THz": 13.0, "log10_of_the_rate_per_second": {"r²SCAN": 4.9, "HSE06": 4.2, "DD-PBE0": 3.7, "HISS": 3.3, "HSE06, relaxed": 4.2}, "range_in_decades": 1.7}, "250 °C": {"prefactor_THz": 11.0, "log10_of_the_rate_per_second": {"r²SCAN": 7.2, "HSE06": 6.7, "DD-PBE0": 6.3, "HISS": 6.0, "HSE06, relaxed": 6.7}, "range_in_decades": 1.2}, "400 °C": {"prefactor_THz": 11.0, "log10_of_the_rate_per_second": {"r²SCAN": 8.5, "HSE06": 8.1, "DD-PBE0": 7.8, "HISS": 7.6, "HSE06, relaxed": 8.1}, "range_in_decades": 0.9}}}, {"hop": "the vacancy moves", "saddles_on_the_way": 3, "at_the_highest": "a rearrangement on the way", "film's_change": {"furthest_move": "O by 3.00 Å", "move_over_0.5_Å": "2 O and 3 Ga", "bonds_broken": "5 Ga–O", "bonds_made": "5 Ga–O"}, "saddle": {"its_unstable_mode_moves_most": "O", "moving_O's_metals": "Ga at 1.84 Å (5 O), Ga at 1.87 Å (5 O)", "atoms_within_3.5_Å_of_the_moving_O_xyz": "O 0.00 0.00 0.00; Ga -1.23 0.93 -1.00; Ga 1.48 -0.64 -0.96; Ga -1.16 -2.12 -0.75; O 2.50 0.78 0.12; O 0.65 -2.41 -0.92; O -1.82 -0.75 -1.81; Ga 1.53 1.93 1.17; O -1.49 2.19 0.73; Ga -1.56 -1.23 2.10; O -0.59 0.16 2.94; O -2.80 0.01 1.13; O -0.32 2.09 -2.21; O 0.16 -2.15 2.17; O 1.32 -0.28 -2.77; Ga 1.15 -0.75 3.00; Ga -1.03 1.90 2.61; O -2.28 -2.42 0.69", "imaginary_wavenumber_cm⁻¹": 126}, "end": {"metals_about_the_emptied_site": "Ga3"}, "end_over_the_start_eV": {"r²SCAN": 0.87, "HSE06": 0.91, "DD-PBE0": 0.95, "HISS": 1.09, "HSE06, relaxed": 0.92}, "barrier_eV": {"r²SCAN": 1.06, "HSE06": 1.11, "DD-PBE0": 1.16, "HISS": 1.26, "HSE06, relaxed": 1.12}, "barrier's_range_across_methods": {"eV": 0.2, "percent_of_their_mean": 17}, "zero-point_change_eV": -0.03, "rates": {"100 °C": {"prefactor_THz": 1.9, "log10_of_the_rate_per_second": {"r²SCAN": -2.1, "HSE06": -2.8, "DD-PBE0": -3.3, "HISS": -4.7, "HSE06, relaxed": -2.9}, "range_in_decades": 2.6}, "250 °C": {"prefactor_THz": 1.6, "log10_of_the_rate_per_second": {"r²SCAN": 2.0, "HSE06": 1.5, "DD-PBE0": 1.1, "HISS": 0.1, "HSE06, relaxed": 1.4}, "range_in_decades": 1.9}, "400 °C": {"prefactor_THz": 1.5, "log10_of_the_rate_per_second": {"r²SCAN": 4.2, "HSE06": 3.8, "DD-PBE0": 3.5, "HISS": 2.8, "HSE06, relaxed": 3.8}, "range_in_decades": 1.5}}}]}, {"charge": "0", "start": {"vacant_O_site_in_the_perfect_film,_which_isn't_the_chosen_one": {"its_metals_(and_how_many_O_each_has)": "Ga at 1.98 Å (5 O), Ga at 1.99 Å (5 O), Ga at 2.00 Å (5 O), Ga at 2.01 Å (5 O)", "Bader_charge_e": -1.35, "electron's_potential_energy_over_the_mean_at_O_eV": 0.35}, "trapped_electrons": {"of_the_highest_filled_level": "Ga with 4 O has 21% (and gains 0.63 e), Ga with 3 O has 19% (and gains 0.54 e)", "closest_of_those_metals": "Ga–Ga at 2.43 Å, against 3.04 in the perfect film"}}, "search": "24 relaxations at neighbouring places, 42 NEBs and 50 saddles", "ionising": "It can give electrons to the conduction band. In r²SCAN the lowest such way found has its top 1.01 eV over the start. That is only an upper bound, and has no rate, since the band lies well over its true edge at this k-point. That way is lower than any hop that was found at this charge, so in r²SCAN it would probably ionise first.", "hops": [{"hop": "the vacancy moves", "saddles_on_the_way": 3, "at_the_highest": "a rearrangement on the way", "film's_change": {"furthest_move": "O by 1.56 Å", "move_over_0.5_Å": "3 O and 2 Ga", "bonds_broken": "3 Ga–O", "bonds_made": "6 Ga–O"}, "saddle": {"its_unstable_mode_moves_most": "O", "moving_O's_metals": "Ga at 1.83 Å (3 O), Ga at 1.89 Å (5 O)", "atoms_within_3.5_Å_of_the_moving_O_xyz": "O 0.00 0.00 0.00; Ga -0.34 -1.74 -0.46; Ga 0.97 1.55 -0.48; O 0.30 2.08 1.31; Ga 1.22 0.56 2.11; O 2.68 0.67 -0.69; Ga -2.72 0.79 -0.52; O 0.56 -2.68 0.98; O 0.33 2.45 -1.95; O 1.48 -0.12 -2.91; O 0.53 -2.77 -1.80; O -2.33 2.48 0.12; O 2.78 -0.61 2.01", "imaginary_wavenumber_cm⁻¹": 174}, "end": {"trapped_electrons": {"of_the_highest_filled_level": "Ga with 3 O has 23% (and gains 0.70 e), Ga with 3 O has 17% (and gains 0.51 e)", "closest_of_those_metals": "Ga–Ga at 2.58 Å, against 3.12 in the perfect film"}, "metals_about_the_emptied_site": "Ga3"}, "end_over_the_start_eV": {"r²SCAN": 0.99, "HSE06": 1.05, "DD-PBE0": 1.04, "HISS": 1.13, "HSE06, relaxed": 1.05}, "barrier_eV": {"r²SCAN": 1.39, "HSE06": 1.45, "DD-PBE0": 1.47, "HISS": 1.57, "HSE06, relaxed": 1.45}, "barrier's_range_across_methods": {"eV": 0.18, "percent_of_their_mean": 12}, "zero-point_change_eV": -0.02, "rates": {"100 °C": {"prefactor_THz": 9.2, "log10_of_the_rate_per_second": {"r²SCAN": -5.7, "HSE06": -6.6, "DD-PBE0": -6.9, "HISS": -8.2, "HSE06, relaxed": -6.6}, "range_in_decades": 2.5}, "250 °C": {"prefactor_THz": 8.7, "log10_of_the_rate_per_second": {"r²SCAN": -0.4, "HSE06": -1.0, "DD-PBE0": -1.2, "HISS": -2.2, "HSE06, relaxed": -1.0}, "range_in_decades": 1.8}, "400 °C": {"prefactor_THz": 8.6, "log10_of_the_rate_per_second": {"r²SCAN": 2.6, "HSE06": 2.1, "DD-PBE0": 1.9, "HISS": 1.2, "HSE06, relaxed": 2.1}, "range_in_decades": 1.4}}}], "notes": ["Its first way out only rearranged the O about it, while its electrons stayed on the same two metals. The search went on past such minima, and counted them as its own site."]}], "note_on_the_runs": "A run of rough relaxations has up to four, with the time of all and the steps of the longest.", "run_times": ["rough r²SCAN relaxations of a search, in our DFT code, 15 runs (179 atoms): 40 to 529 s each on 8 vCPUs (AMD EPYC).", "rough r²SCAN bands, with their saddles and descents, in our DFT code, 305 runs (179 atoms): 100 to 4,063 s each on 8 vCPUs (AMD EPYC, Intel Xeon).", "rough r²SCAN relaxations of a search, in our DFT code, 17 runs (179 atoms): 165 to 908 s each on 4 vCPUs (AMD EPYC, Intel Xeon).", "rough r²SCAN bands, with their saddles and descents, in our DFT code, 41 runs (179 atoms): 277 to 3,670 s each on 4 vCPUs (AMD EPYC, Intel Xeon).", "r²SCAN saddle search and single point, in our DFT code, 5 runs (179 atoms): 198 to 343 s each on 8 vCPUs (AMD EPYC, Intel Xeon).", "single points in HSE06, DD-PBE0, HISS, with the search for lower states, in our DFT code, 8 runs (179 atoms): 36 to 55 s each on one H100.", "HSE06 saddle search and single point, in our DFT code, 4 runs (179 atoms): 22 to 35 s each on one H100.", "r²SCAN relaxation and single point, in our DFT code, 4 runs (179 atoms): 156 to 320 s each on 8 vCPUs (AMD EPYC, Intel Xeon).", "HSE06 relaxation and single point, in our DFT code, 4 runs (179 atoms): 22 to 29 s each on one H100.", "the whole cell's rough r²SCAN force constants, by finite differences, in our DFT code, 6 runs (179 atoms): 168 to 220 s each on one H100."]}